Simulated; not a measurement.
{"formula": "LuB6O9(OH)3", "space_group": "R3c", "property": "effective masses", "method": {"name": "r²SCAN without spin–orbit coupling or phonons, as the bare bands' conductivity masses, averaged over each edge's carriers at 300 K", "program": "The DFT code and BoltzTraP2 26.3.1", "known_error": "We have no test on bands as narrow as its holes', whose masses depend strongly on the functional, and whose real carriers often hop as small polarons, while in our tests the electrons' masses of 12 semiconductors were 8% off HSE06's."}, "notes": ["A carrier's mass is the harmonic mean over directions.", "The distance to the next band is the least at one k-point, among the states within 0.1 eV of the edge.", "r²SCAN puts lutetium's filled 4f level too high, so it may form the valence top here or mix into it, where a real crystal's doesn't.", "Coordinates of k are in the reciprocal axes of the conventional cell.", "The remaining notes are on the crystal's structure and ground state.", "The gap in r²SCAN is typically 20 to 30% too narrow, by our tests."], "values": {"electron_mass_mₑ": 0.71, "electron_masses_by_direction_mₑ": {"in the ab plane": 0.67, "along c": 0.8}, "electron_density_of_states_mass_mₑ": 0.7, "effective_density_of_conduction_states_at_300_K_per_cm3": 1.5e+19, "conduction_bottom_at": "Γ", "distance_to_the_next_conduction_band_eV": 1.01, "hole_mass_mₑ": 9.7, "hole_masses_by_direction_mₑ": {"in the ab plane": 11, "along c": 7.5}, "hole_density_of_states_mass_mₑ": 15, "effective_density_of_valence_states_at_300_K_per_cm3": 1.4e+21, "valence_top_at": "near k = (0.14, 0.14, 0)", "distance_to_the_next_valence_band_eV": 0.0}, "structure": {"cell": {"a": 8.379, "c": 20.381}, "sites": [["Lu", "6a", 0, 0, 0.0004], ["H", "18b", 0.0983, 0.5413, 0.0531], ["B", "18b", 0.0074, 0.2967, 0.5826], ["B", "18b", 0.1006, 0.4207, 0.8], ["O", "18b", 0.0555, 0.2268, 0.9258], ["O", "18b", 0.0856, 0.2218, 0.0814], ["O", "18b", 0.0879, 0.3462, 0.1837], ["O", "18b", 0.1329, 0.3344, 0.3004]], "relaxed_in": "r²SCAN", "starting_structure": "a guess, made by putting other elements into another crystal's structure, and relaxing or resizing it with learned potentials"}, "ground_state": {"method": "r²SCAN", "program": "dft", "energy_above_hull_meV_per_atom": 0, "magnetic_order": "none"}, "run_times": {"this_property": ["r²SCAN single point with band energies, 5 runs (44 atoms, 3×3×3 k-mesh): from 12 s (bands at 19 k-points) to 3.2 min (bands at 320 k-points) on 16 vCPUs, summing to 7.7 min.", "r²SCAN single point with band energies (44 atoms, 3×3×3 k-mesh, bands at 1 k-point): 24 s on 4 vCPUs (Intel Xeon).", "BoltzTraP2, band interpolation and Boltzmann transport (44 atoms, 10 bands, 289 irreducible k-points): 5 s on 4 vCPUs (AMD EPYC).", "Together these used 2.1 vCPU-hours."]}}